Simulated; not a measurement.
{"formula": "Fr2SeBr4", "space_group": "I4/mmm", "property": "band gap", "method": {"name": "HSE06, without phonons or spin–orbit coupling, but for the values that name the coupling", "program": "dft", "known_error": "In our tests on 150 semiconductors to which it gave 1 to 4 eV, HSE06 missed the measured gap by 0.3 eV on average, and was up to about 1 eV too narrow in ionic ones."}, "notes": ["HSE06's band edges were sought on its k-mesh, at points where the ground state's bands lie at or near their edges, and where its own levels pointed to a narrower gap. So a place that symmetry doesn't fix is usually taken from those bands, and is only rough.", "The change that spin–orbit coupling makes to the gap is from HSE06 made self-consistent with it.", "Coordinates of k are in the reciprocal axes of the conventional cell.", "The remaining notes are on the crystal's structure and ground state.", "Nearly all the compounds of Fr from which the hull is built are copies of like elements' compounds, so a missing competing phase is likelier than usual."], "values": {"band_gap_eV": 2.92, "gap_type": "indirect", "valence_top_at": "zone-boundary point k = (0.5, 0.5, 0.5)", "conduction_bottom_at": "near k = (0.5, 0, 0)", "least_direct_gap_eV": 2.97, "least_direct_gap_at": "zone-boundary point k = (0.5, 0, 0.5)", "band_gap_with_spin_orbit_eV": 2.91, "least_direct_gap_with_spin_orbit_eV": 2.95}, "structure": {"cell": {"a": 7.776, "c": 10.009}, "sites": [["Fr", "4d", 0, 0.5, 0.25], ["Se", "2a", 0, 0, 0], ["Br", "8h", 0.2384, 0.2384, 0]], "relaxed_in": "r²SCAN+rVV10", "starting_structure": "a guess, made by putting other elements into another crystal's structure, with its cell estimated from like compounds, by learned potentials and a fit to DFT's volumes"}, "ground_state": {"method": "r²SCAN+rVV10", "program": "dft", "energy_above_hull_meV_per_atom": 65, "band_gap_eV": 2.1, "band_gap_with_spin_orbit_eV": 2.09, "magnetic_order": "none"}, "run_times": {"this_property": ["HSE06 single point with band energies, 2 runs (7 atoms): 17 s (16 k-points, bands at 2 k-points) and 19 s (3×3×3 k-mesh, bands at 5 k-points) on 16 vCPUs (Intel Xeon).", "HSE06+SOC single point with band energies (7 atoms, 16 k-points, bands at 2 k-points): 5.5 min on 32 vCPUs (Intel Xeon).", "Together these used 3.1 vCPU-hours."]}}